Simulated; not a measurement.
{"series": "Ta in place of W at the dislocations of W", "what_changes": "the dislocation", "about": "These values are gathered from the members' own records, and the series may have further members that aren't given here. A pair of members is compared in the methods that have both. The methods disagree on it if two put it in opposite orders, each by more than any stated margin, and it's otherwise too close to tell if one is within that margin. Signs are counted likewise. A percentage is null where the mean size is within the margin. Agreement between methods doesn't show that they're right.", "quantities": [{"quantity": "the binding energy at the best place found, in eV (positive for attraction)", "methods_and_checks": ["Plane-wave PAW DFT, on periodic arrays of dislocations 1 to 4 nm apart. PBEsol relaxed the structures, or RPBE those of Fe, Co and Ni, and the other methods are single points. This kind of calculation narrowly missed its check against measurements. r²SCAN gave 9 of 13 bindings within a factor of 1.5 (median error 18%), while H in Al, N in Fe, O in Ta and Ag in Al were 36 to 70% too weak. Differences between like cases had 13 of 16 signs right, but a median error of 53%, where 50% was allowed. That covers only the hosts Al, Fe, Ni, Cu, Ag, Ta and W."], "members": [{"member": "1/2⟨111⟩ 71° mixed dislocation", "PBEsol": 0.24, "r²SCAN": 0.27, "RPBE": 0.25}, {"member": "1/2⟨111⟩ edge dislocation", "PBEsol": 0.35, "r²SCAN": 0.43, "RPBE": 0.37}, {"member": "1/2⟨111⟩ screw dislocation", "note": "Its record lists doubts.", "PBEsol": 0.0, "r²SCAN": 0.0, "RPBE": 0.0}, {"member": "⟨100⟩ edge dislocation", "PBEsol": 0.31, "r²SCAN": 0.36, "RPBE": 0.32}], "agreement": {"margin": 0.03, "all methods": {"on_each_member's_sign": {"agree": 3, "disagree": 0, "too_close_to_tell": 1}, "on_each_pair's_order": {"agree": 6, "disagree": 0}}, "r²SCAN against PBEsol": {"on_each_member's_sign": {"agree": 3, "disagree": 0, "too_close_to_tell": 1}, "on_each_pair's_order": {"agree": 6, "disagree": 0}, "mean_difference": 0.04, "mean_absolute_difference_as_percent_of_the_mean_size": 17.8, "mean_absolute_difference_in_changes_between_members_as_percent_of_their_mean_size": 23.2}, "RPBE against PBEsol": {"on_each_member's_sign": {"agree": 3, "disagree": 0, "too_close_to_tell": 1}, "on_each_pair's_order": {"agree": 6, "disagree": 0}, "mean_difference": 0.01, "mean_absolute_difference_as_percent_of_the_mean_size": 4.4, "mean_absolute_difference_in_changes_between_members_as_percent_of_their_mean_size": 5.4}}}]}